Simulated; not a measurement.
{"formula": "Y8Ge5Te", "space_group": "I-4", "property": "Bader charges", "method": {"name": "r²SCAN, with Bader's analysis of the density", "program": "our DFT code", "known_error": "In our tests on over 100 crystals, our DFT code's and VASP's mean charges of an element differed by 0.01 e in the median, and by about 0.3 e at most, in perchlorates, where our DFT code's match a calculation with all the electrons."}, "notes": ["A Bader charge is not an oxidation state: in a salt it's usually smaller, and in an alloy it also counts how the atoms share the space.", "Our own script averages the atoms' charges, and gives any maximum of the density on a bond between two like atoms of a non-metal or metalloid to those atoms.", "Electrons between the atoms, as in an electride, count as an atom's unless the density has a maximum there.", "The values leave out spin–orbit coupling."], "caution": "The crystal's structure or ground state is in some doubt; see the notes after the results.", "structure": {"cell": {"a": 8.944, "c": 8.825}, "sites": [["Y", "8g", 0.0666, 0.3108, 0.9353], ["Y", "8g", 0.0698, 0.1704, 0.3133], ["Ge", "2a", 0, 0, 0], ["Ge", "8g", 0.1319, 0.2507, 0.6233], ["Te", "2c", 0, 0.5, 0.25]], "relaxed_in": "r²SCAN", "starting_structure": "a guess, made by putting other elements into a known structure and scaling its cell"}, "values": {"mean_charges_e": {"Y": 1.56, "Ge": -2.19, "Te": -1.58}, "mean_basin_volumes_Å3": {"Y": 17.4, "Ge": 35.2, "Te": 38.2}}, "ground_state": {"method": "r²SCAN", "program": "our DFT code", "energy_above_hull_meV_per_atom": 49, "magnetic_order": "ferromagnetic"}, "notes_on_the_results": {"notes": ["The remaining notes are on the crystal's structure and ground state.", "DFT often gives a metal weak moments that the real one lacks, so this one's may not be real."]}, "run_times": {"this_property": ["Our DFT code, r²SCAN single point with Bader charges (14 atoms, 256 k-points, spin-polarised): 91 s on 16 vCPUs (AMD EPYC)."]}}